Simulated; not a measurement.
{"material": "R-3m KDyS₂(0001) on Pn-3m SiC₂N₄(100)", "family": "junctions of semiconductors and insulators", "design": {"substrate": "SiC2N4", "film": "KDyS2", "fit": 1}, "method": "One abrupt interface between two stoichiometric slabs in vacuum, at 0 K, with the film strained to the substrate. Indices are on the axes of each space group's standard setting. Each crystal was relaxed beforehand in r²SCAN+rVV10 in VASP. The learned potential PET-MAD ranked its faces and endings, and with D3 chose the arrangement, and but for magnetic metals and some other magnets set the film's thinning and inner displacements and each slab's far face, which DFT holds as they are. r²SCAN+rVV10 in our DFT code (PAW, 480 eV, dipole correction) relaxed up to 6 Å on each side of the interface, and the same atoms of each slab alone, for up to three pairs of endings. The values are those of the pair with the highest work of separation less the cost of its two cuts, which is the potential's less what the bare slabs gain in DFT. Band edges are those of the unstrained bulk crystals in HSE06, plus any spin–orbit shift from r²SCAN in VASP, lined up by the atoms' potentials in each slab's middle, and followed to the interface along any field there.", "check_against_measurements": {"summary": "The valence offsets were compared with published measurements on 103 pairs, whatever face was measured, and the conduction offsets on 40, many of them derived from measured gaps. They were 0.91 and 0.93 eV off (root mean square). Half of the valence offsets were within 0.38 eV, but 19 missed by over 1 eV, and the worst by 3.9 eV. Sorted afterwards, those with a face that is said to be made neutral by a partly filled plane, or with a warning of a field, did no better than predicting no change, and those with a gap of over 6 eV were about 1.2 eV off. The work and the dipole are unchecked. About a fifth of the library was added after this comparison: most of its magnets, ordered alloys and semimetals, every crystal of over 24 atoms, and those with Pr, Nd or a noble gas.", "properties": {"valence offset": {"bar": "missed, with a mean error in a change of 0.92 eV, against a bar of 0.35 and 1.76 for predicting no change", "least_change_taken_as_resolved": "0.95 eV"}, "conduction offset": {"bar": "missed, with a mean error in a change of 0.70 eV, against a bar of 0.35 and 1.42 for predicting no change", "least_change_taken_as_resolved": "0.95 eV"}}}, "known_limit": "Where our DFT code holds a lanthanide's 4f shell in the core, it uses pslibrary's PAW files with an added f projector. That projector was set by agreement with VASP, so a repeat in VASP isn't wholly independent.", "warnings": ["The 4f electrons of Dy are held in the core, as for a trivalent atom, by pslibrary's PAW files with an added f projector that was set by agreement with VASP.", "Nothing tests how far the two crystals would react in time, or whether this interface could be grown. Other faces, endings or oxygen contents can give very different values."], "caution": "Some of these results are doubtful; see the notes after them.", "substrate": {"formula": "SiC2N4", "space_group": "Pn-3m", "lattice_lengths_A": [6.639, 6.639, 6.639], "face": "(100)", "cells_in_the_ending": 1, "outer_planes_before_relaxing": "N, C at 0.7 Å, N at 1.4 Å, Si at 2.4 Å (the cut goes through a plane of N₂, and leaves it partly filled, with N)", "on_the_relaxed_bare_face": "each element's outermost atom lies at a depth of 0.0 Å for N, 0.2 Å for C and 1.2 Å for Si", "hse06_gap_eV": 5.56, "r2scan_rvv10_gap_without_spin_orbit_coupling_eV": 4.79, "spin_orbit_coupling_included": false, "bare_ionisation_energy_eV": 9.02, "bare_electron_affinity_eV": 3.46}, "film": {"formula": "KDyS2", "space_group": "R-3m", "lattice_lengths_A": [4.018, 4.018, 21.822], "face": "(0001)", "cells_in_the_ending": 2, "outer_planes_before_relaxing": "K, S₂ at 2.2 Å", "on_the_relaxed_bare_face": "each element's outermost atom lies at a depth of 0.0 Å for K, 1.9 Å for S and 3.4 Å for Dy", "note": "The lattice lengths are the unstrained crystal's, and the bare levels the strained film's.", "hse06_gap_eV": 3.16, "r2scan_rvv10_gap_without_spin_orbit_coupling_eV": 2.63, "spin_orbit_coupling_included": true, "bare_ionisation_energy_eV": 1.98, "bare_electron_affinity_eV": -1.18}, "fit": "10 cells of KDyS₂(0001) on 3 of SiC₂N₄(100), with [1-100] along [010], in 132.2 Å² and 246 atoms; the film is strained by −0.9% and −4.6% in the plane and +2.0% along its normal", "values": {"valence_offset_eV": 3.18, "conduction_offset_eV": 0.78, "work_of_separation_J_per_m2": 0.34, "shortest_distance_across_A": 2.76, "interface_dipole_eV": -3.86, "alignment": "staggered (type II), with the lower conduction edge in SiC₂N₄ and the higher valence edge in KDyS₂"}, "standard_errors": {}, "definitions": {"valence_offset_eV": "The film's valence edge less the substrate's.", "conduction_offset_eV": "The film's conduction edge less the substrate's.", "work_of_separation_J_per_m2": "The energy to part the interface into two relaxed slabs, with the film still strained.", "shortest_distance_across_A": "The shortest distance between an atom of the substrate and one of the film.", "interface_dipole_eV": "How far joining raises the film's levels against the substrate's, from where a common vacuum level puts them."}, "search": ["the learned potential PET-MAD, with D3's dispersion, relaxed 32 placings, and has a work of separation of 0.71 J/m² for this one", "SiC₂N₄ ends, before relaxing and in one cell of its face, in N, C at 0.7 Å, N at 1.4 Å, Si at 2.4 Å (the cut goes through a plane of N₂, and leaves it partly filled, with N)", "KDyS₂(0001) is made neutral by a partly filled outer plane, and ends, before relaxing and in 2 cells of its face, in K, S₂ at 2.2 Å", "the potential has no spin, and was given Y in place of Dy"], "other_endings": [], "bonding": "shortest distance across 2.76 Å (K–N, the film's atom first); contacts within 1.17 times their covalent radii and 0.7 Å of both atoms' shortest: K–N 4.5 per nm² at 2.76–3.03 Å", "structure": {"cell_A": [[6.639, 0.0, 0.0], [0.0, 19.918, 0.0], [0.0, 0.0, 56.0]], "symbols": "N C N Si N N C C N N Si N N C C N N Si N N C C N N Si N N C C N N Si N N C C N N Si N C N N C N Si N N C C N N Si N N C C N N Si N N C C N N Si N N C C N N Si N N C C N N Si N C N N C N Si N N C C N N Si N N C C N N Si N N C C N N Si N N C C N N Si N N C C N N Si N C N K S S Dy Dy S S K K S S Dy Dy S S K K S S Dy Dy S S K K S S Dy Dy S S K K S S Dy Dy S S K K S S Dy Dy S S K K S S Dy Dy S S K K S S Dy Dy S S K K S S Dy Dy S S K K S S Dy Dy S S K K S S Dy Dy S S K K S S Dy Dy S S K K S S Dy Dy S S K K S S Dy Dy S S K K S S Dy Dy S S K", "substrate_atoms": 126, "positions_from_the_learned_potential_A": [[6.24, 0.36, 6.83], [5.95, 1.15, 7.65], [5.71, 2.08, 8.53], [4.48, 2.37, 9.5], [3.15, 1.41, 9.74], [4.38, 3.8, 10.36], [2.1, 1.26, 10.32], [5.12, 4.76, 10.51], [1.05, 1.08, 10.88], [5.75, 5.76, 10.69], [0.05, 0.04, 11.76], [5.67, 0.97, 12.69], [0.97, 5.67, 12.69], [4.98, 1.66, 13.38], [1.66, 4.98, 13.38], [4.29, 2.35, 14.08], [2.35, 4.29, 14.08], [3.32, 3.32, 15.04], [2.35, 2.35, 16.01], [4.29, 4.29, 16.01], [1.66, 1.66, 16.7], [4.98, 4.98, 16.7], [0.97, 0.97, 17.4], [5.67, 5.67, 17.4], [0.0, 0.0, 18.36], [5.67, 0.97, 19.33], [0.97, 5.67, 19.33], [4.98, 1.66, 20.02], [1.66, 4.98, 20.02], [4.29, 2.35, 20.72], [2.35, 4.29, 20.72], [3.34, 3.34, 21.63], [2.41, 2.35, 22.68], [4.32, 4.35, 22.6], [2.23, 1.3, 23.21], [5.28, 4.9, 23.02], [2.1, 0.25, 23.83], [6.22, 5.59, 23.42], [1.02, 18.9, 23.91], [1.54, 4.43, 25.17], [2.78, 4.31, 25.55], [3.89, 4.14, 25.88], [6.24, 7.0, 6.83], [5.95, 7.78, 7.65], [5.71, 8.72, 8.53], [4.48, 9.01, 9.5], [3.15, 8.05, 9.74], [4.38, 10.44, 10.36], [2.1, 7.9, 10.32], [5.12, 11.4, 10.51], [1.05, 7.72, 10.88], [5.75, 12.4, 10.69], [0.05, 6.68, 11.76], [5.67, 7.61, 12.69], [0.97, 12.31, 12.69], [4.98, 8.3, 13.38], [1.66, 11.62, 13.38], [4.29, 8.99, 14.08], [2.35, 10.92, 14.08], [3.32, 9.96, 15.04], [2.35, 8.99, 16.01], [4.29, 10.92, 16.01], [1.66, 8.3, 16.7], [4.98, 11.62, 16.7], [0.97, 7.61, 17.4], [5.67, 12.31, 17.4], [0.0, 6.64, 18.36], [5.67, 7.61, 19.33], [0.97, 12.31, 19.33], [4.98, 8.3, 20.02], [1.66, 11.62, 20.02], [4.29, 8.99, 20.72], [2.35, 10.92, 20.72], [3.32, 9.96, 21.63], [2.38, 9.0, 22.68], [4.28, 10.97, 22.63], [2.16, 7.96, 23.23], [5.14, 11.73, 22.91], [1.98, 6.93, 23.87], [5.99, 12.59, 23.18], [1.07, 5.58, 24.12], [1.12, 11.28, 25.13], [2.36, 11.32, 25.55], [3.48, 11.33, 25.9], [6.24, 13.64, 6.83], [5.95, 14.42, 7.65], [5.71, 15.36, 8.53], [4.48, 15.65, 9.5], [3.15, 14.69, 9.74], [4.38, 17.08, 10.36], [2.1, 14.54, 10.32], [5.12, 18.04, 10.51], [1.05, 14.36, 10.88], [5.75, 19.04, 10.69], [0.05, 13.32, 11.76], [5.67, 14.24, 12.69], [0.97, 18.95, 12.69], [4.98, 14.94, 13.38], [1.66, 18.26, 13.38], [4.29, 15.63, 14.08], [2.35, 17.56, 14.08], [3.32, 16.6, 15.04], [2.35, 15.63, 16.01], [4.29, 17.56, 16.01], [1.66, 14.94, 16.7], [4.98, 18.26, 16.7], [0.97, 14.24, 17.4], [5.67, 18.95, 17.4], [0.0, 13.28, 18.36], [5.67, 14.24, 19.33], [0.97, 18.95, 19.33], [4.98, 14.94, 20.02], [1.66, 18.26, 20.02], [4.29, 15.63, 20.72], [2.35, 17.56, 20.72], [3.37, 16.64, 21.62], [2.43, 15.72, 22.71], [4.37, 17.67, 22.55], [2.06, 14.78, 23.33], [5.32, 18.35, 22.8], [1.74, 13.82, 24.03], [6.24, 19.13, 23.07], [0.74, 12.49, 24.08], [1.16, 17.7, 24.99], [2.3, 17.25, 25.45], [3.28, 16.74, 25.84], [5.66, 10.07, 49.17], [3.42, 10.07, 47.27], [0.12, 12.06, 47.29], [1.21, 10.06, 45.76], [4.5, 12.06, 45.75], [5.61, 10.07, 44.22], [2.27, 12.06, 44.21], [0.05, 12.06, 42.06], [3.37, 10.07, 42.06], [4.49, 12.06, 39.88], [1.17, 10.07, 39.88], [2.26, 12.06, 38.35], [5.58, 10.07, 38.35], [0.03, 12.06, 36.82], [3.35, 10.07, 36.82], [1.15, 10.07, 34.64], [4.47, 12.06, 34.64], [5.54, 10.07, 32.55], [2.22, 12.04, 32.58], [3.31, 10.07, 30.96], [0.01, 12.07, 30.97], [1.08, 10.07, 29.51], [4.38, 12.1, 29.53], [5.56, 10.28, 27.39], [5.66, 14.05, 49.17], [3.42, 14.05, 47.27], [0.12, 16.04, 47.29], [1.21, 14.05, 45.76], [4.5, 16.04, 45.75], [5.61, 14.05, 44.22], [2.27, 16.05, 44.21], [0.05, 16.05, 42.06], [3.37, 14.05, 42.06], [4.49, 16.05, 39.88], [1.17, 14.05, 39.88], [2.26, 16.05, 38.35], [5.58, 14.05, 38.35], [0.03, 16.05, 36.82], [3.35, 14.05, 36.82], [1.15, 14.05, 34.64], [4.47, 16.05, 34.64], [5.56, 14.05, 32.58], [2.22, 16.06, 32.58], [3.3, 14.04, 31.06], [0.01, 16.03, 30.97], [1.1, 14.05, 29.5], [4.38, 15.99, 29.54], [3.27, 14.08, 27.27], [5.66, 18.03, 49.17], [3.42, 18.04, 47.27], [0.12, 0.11, 47.29], [1.21, 18.03, 45.76], [4.5, 0.11, 45.75], [5.61, 18.04, 44.22], [2.27, 0.11, 44.21], [0.05, 0.11, 42.06], [3.37, 18.04, 42.06], [4.49, 0.11, 39.88], [1.17, 18.04, 39.88], [2.26, 0.11, 38.35], [5.58, 18.04, 38.35], [0.03, 0.11, 36.82], [3.35, 18.04, 36.82], [1.15, 18.04, 34.64], [4.47, 0.11, 34.64], [5.54, 18.04, 32.54], [2.23, 0.11, 32.54], [3.3, 18.02, 30.95], [0.0, 0.1, 30.94], [1.08, 18.02, 29.48], [4.4, 0.08, 29.43], [5.5, 17.7, 27.36], [5.66, 2.1, 49.17], [3.42, 2.1, 47.27], [0.12, 4.09, 47.29], [1.21, 2.1, 45.76], [4.5, 4.09, 45.75], [5.61, 2.1, 44.22], [2.27, 4.09, 44.21], [0.05, 4.09, 42.06], [3.37, 2.1, 42.06], [4.49, 4.09, 39.88], [1.17, 2.1, 39.88], [2.26, 4.09, 38.35], [5.58, 2.1, 38.35], [0.03, 4.09, 36.82], [3.35, 2.1, 36.82], [1.15, 2.1, 34.64], [4.47, 4.09, 34.64], [5.53, 2.09, 32.54], [2.24, 4.09, 32.56], [3.3, 2.08, 30.95], [0.02, 4.09, 30.99], [1.07, 2.12, 29.47], [4.39, 4.1, 29.54], [5.34, 2.2, 27.4], [5.66, 6.08, 49.17], [3.42, 6.09, 47.27], [0.12, 8.08, 47.29], [1.21, 6.08, 45.76], [4.5, 8.07, 45.75], [5.61, 6.09, 44.22], [2.27, 8.08, 44.21], [0.05, 8.08, 42.06], [3.37, 6.09, 42.06], [4.49, 8.08, 39.88], [1.17, 6.09, 39.88], [2.26, 8.08, 38.35], [5.58, 6.09, 38.35], [0.03, 8.08, 36.82], [3.35, 6.09, 36.82], [1.15, 6.09, 34.64], [4.47, 8.08, 34.64], [5.54, 6.09, 32.55], [2.23, 8.08, 32.55], [3.3, 6.1, 30.97], [0.01, 8.08, 30.97], [1.07, 6.09, 29.48], [4.41, 8.1, 29.45], [5.39, 6.01, 27.45]], "relaxed_positions_A": [[6.24, 0.36, 6.83], [5.95, 1.15, 7.65], [5.71, 2.08, 8.53], [4.48, 2.37, 9.5], [3.15, 1.41, 9.74], [4.38, 3.8, 10.36], [2.1, 1.26, 10.32], [5.12, 4.76, 10.51], [1.05, 1.08, 10.88], [5.75, 5.76, 10.69], [0.05, 0.04, 11.76], [5.67, 0.97, 12.69], [0.97, 5.67, 12.69], [4.98, 1.66, 13.38], [1.66, 4.98, 13.38], [4.29, 2.35, 14.08], [2.35, 4.29, 14.08], [3.32, 3.32, 15.04], [2.35, 2.35, 16.01], [4.29, 4.29, 16.01], [1.66, 1.66, 16.7], [4.98, 4.98, 16.7], [0.97, 0.97, 17.4], [5.67, 5.67, 17.4], [0.0, 0.0, 18.36], [5.67, 0.97, 19.33], [0.97, 5.67, 19.33], [4.98, 1.66, 20.02], [1.66, 4.98, 20.02], [4.29, 2.35, 20.72], [2.35, 4.29, 20.72], [3.3, 3.3, 21.7], [2.29, 2.33, 22.63], [4.28, 4.31, 22.64], [2.03, 1.3, 23.22], [5.35, 4.58, 23.12], [1.7, 0.32, 23.83], [6.38, 4.94, 23.64], [1.38, 18.55, 23.9], [1.94, 4.44, 25.28], [3.14, 4.17, 25.61], [4.25, 3.89, 25.92], [6.24, 7.0, 6.83], [5.95, 7.78, 7.65], [5.71, 8.72, 8.53], [4.48, 9.01, 9.5], [3.15, 8.05, 9.74], [4.38, 10.44, 10.36], [2.1, 7.9, 10.32], [5.12, 11.4, 10.51], [1.05, 7.72, 10.88], [5.75, 12.4, 10.69], [0.05, 6.68, 11.76], [5.67, 7.61, 12.69], [0.97, 12.31, 12.69], [4.98, 8.3, 13.38], [1.66, 11.62, 13.38], [4.29, 8.99, 14.08], [2.35, 10.92, 14.08], [3.32, 9.96, 15.04], [2.35, 8.99, 16.01], [4.29, 10.92, 16.01], [1.66, 8.3, 16.7], [4.98, 11.62, 16.7], [0.97, 7.61, 17.4], [5.67, 12.31, 17.4], [0.0, 6.64, 18.36], [5.67, 7.61, 19.33], [0.97, 12.31, 19.33], [4.98, 8.3, 20.02], [1.66, 11.62, 20.02], [4.29, 8.99, 20.72], [2.35, 10.92, 20.72], [3.23, 9.86, 21.67], [2.2, 8.87, 22.54], [4.14, 10.83, 22.74], [2.02, 7.77, 23.03], [5.01, 11.52, 23.16], [1.78, 6.72, 23.57], [5.87, 12.3, 23.55], [1.41, 5.09, 23.87], [1.29, 11.26, 25.23], [2.54, 11.28, 25.6], [3.67, 11.28, 25.9], [6.24, 13.64, 6.83], [5.95, 14.42, 7.65], [5.71, 15.36, 8.53], [4.48, 15.65, 9.5], [3.15, 14.69, 9.74], [4.38, 17.08, 10.36], [2.1, 14.54, 10.32], [5.12, 18.04, 10.51], [1.05, 14.36, 10.88], [5.75, 19.04, 10.69], [0.05, 13.32, 11.76], [5.67, 14.24, 12.69], [0.97, 18.95, 12.69], [4.98, 14.94, 13.38], [1.66, 18.26, 13.38], [4.29, 15.63, 14.08], [2.35, 17.56, 14.08], [3.32, 16.6, 15.04], [2.35, 15.63, 16.01], [4.29, 17.56, 16.01], [1.66, 14.94, 16.7], [4.98, 18.26, 16.7], [0.97, 14.24, 17.4], [5.67, 18.95, 17.4], [0.0, 13.28, 18.36], [5.67, 14.24, 19.33], [0.97, 18.95, 19.33], [4.98, 14.94, 20.02], [1.66, 18.26, 20.02], [4.29, 15.63, 20.72], [2.35, 17.56, 20.72], [3.36, 16.66, 21.69], [2.38, 15.64, 22.64], [4.31, 17.66, 22.62], [1.96, 14.73, 23.28], [5.33, 18.0, 23.18], [1.52, 13.81, 23.96], [6.3, 18.42, 23.76], [0.71, 12.43, 24.26], [1.85, 17.75, 25.28], [2.89, 17.04, 25.51], [3.83, 16.36, 25.73], [5.98, 9.92, 49.15], [3.74, 9.92, 47.26], [0.44, 11.91, 47.27], [1.53, 9.92, 45.74], [4.82, 11.91, 45.73], [5.93, 9.92, 44.2], [2.59, 11.92, 44.19], [0.37, 11.92, 42.04], [3.69, 9.92, 42.04], [4.8, 11.92, 39.86], [1.49, 9.92, 39.86], [2.58, 11.92, 38.33], [5.9, 9.92, 38.33], [0.35, 11.92, 36.81], [3.67, 9.92, 36.81], [1.47, 9.92, 34.62], [4.79, 11.92, 34.62], [5.85, 9.92, 32.44], [2.53, 11.89, 32.47], [3.62, 9.93, 30.87], [0.31, 11.93, 30.89], [1.39, 9.94, 29.39], [4.69, 11.97, 29.44], [5.78, 10.11, 27.33], [5.98, 13.9, 49.15], [3.74, 13.91, 47.26], [0.44, 15.9, 47.27], [1.53, 13.9, 45.74], [4.82, 15.9, 45.73], [5.93, 13.91, 44.2], [2.59, 15.9, 44.19], [0.37, 15.9, 42.04], [3.69, 13.91, 42.04], [4.8, 15.9, 39.86], [1.49, 13.91, 39.86], [2.58, 15.9, 38.33], [5.9, 13.91, 38.33], [0.35, 15.9, 36.81], [3.67, 13.91, 36.81], [1.47, 13.91, 34.62], [4.79, 15.9, 34.62], [5.87, 13.91, 32.48], [2.53, 15.92, 32.48], [3.61, 13.91, 30.99], [0.31, 15.9, 30.9], [1.4, 13.91, 29.41], [4.7, 15.86, 29.45], [3.6, 14.0, 27.24], [5.98, 17.89, 49.15], [3.74, 17.89, 47.26], [0.44, -0.04, 47.27], [1.53, 17.89, 45.74], [4.82, -0.04, 45.73], [5.93, 17.89, 44.2], [2.59, -0.04, 44.19], [0.37, -0.04, 42.04], [3.69, 17.89, 42.04], [4.8, -0.04, 39.86], [1.49, 17.89, 39.86], [2.58, -0.04, 38.33], [5.9, 17.89, 38.33], [0.35, -0.03, 36.81], [3.67, 17.89, 36.81], [1.47, 17.89, 34.62], [4.79, -0.04, 34.62], [5.85, 17.9, 32.45], [2.54, -0.04, 32.44], [3.62, 17.89, 30.87], [0.31, -0.04, 30.87], [1.39, 17.87, 29.41], [4.72, -0.06, 29.35], [5.91, 17.61, 27.22], [5.98, 1.95, 49.15], [3.74, 1.96, 47.26], [0.44, 3.95, 47.27], [1.53, 1.95, 45.74], [4.82, 3.95, 45.73], [5.93, 1.96, 44.2], [2.59, 3.95, 44.19], [0.37, 3.95, 42.04], [3.69, 1.96, 42.04], [4.8, 3.95, 39.86], [1.49, 1.96, 39.86], [2.58, 3.95, 38.33], [5.9, 1.96, 38.33], [0.35, 3.95, 36.81], [3.67, 1.96, 36.81], [1.47, 1.96, 34.62], [4.79, 3.95, 34.62], [5.85, 1.94, 32.45], [2.56, 3.94, 32.45], [3.61, 1.94, 30.87], [0.32, 3.95, 30.92], [1.38, 1.96, 29.4], [4.71, 3.94, 29.44], [5.74, 2.01, 27.3], [5.98, 5.94, 49.15], [3.74, 5.94, 47.26], [0.44, 7.93, 47.27], [1.53, 5.94, 45.74], [4.82, 7.93, 45.73], [5.93, 5.94, 44.2], [2.59, 7.93, 44.19], [0.37, 7.93, 42.04], [3.69, 5.94, 42.04], [4.8, 7.93, 39.86], [1.49, 5.94, 39.86], [2.58, 7.93, 38.33], [5.9, 5.94, 38.33], [0.35, 7.93, 36.81], [3.67, 5.94, 36.81], [1.47, 5.94, 34.62], [4.79, 7.93, 34.62], [5.86, 5.96, 32.45], [2.55, 7.94, 32.44], [3.62, 5.95, 30.88], [0.32, 7.94, 30.87], [1.39, 5.93, 29.4], [4.71, 7.94, 29.34], [5.8, 5.78, 27.3]], "largest_force_eV_per_A": 0.049}, "notes_on_the_results": {"warnings": ["Alone, the slab of SiC₂N₄ has states deep in its gap, as a face that isn't fully reconstructed does. Its bare levels, the dipole and the work may therefore be far from a real surface's, and so may the line-up where the crystals hardly bond.", "In the slab of KDyS₂, the elements' potentials have shifted from the bulk's by amounts that differ by 0.26 eV, and their mean places its edges.", "Alone, the slab of KDyS₂ has states deep in its gap, as a face that isn't fully reconstructed does. Its bare levels, the dipole and the work may therefore be far from a real surface's, and so may the line-up where the crystals hardly bond.", "The joined cell has next to no gap in r²SCAN, so the offsets depend on how the states there are filled.", "The joined cell has rearranged, moving an atom of N in SiC₂N₄ by 2.5 Å and an atom of K in KDyS₂ by 2.3 Å, and another search could end elsewhere.", "Alone, the slab of SiC₂N₄ has rearranged, moving an atom of N by 2.8 Å, much as in the joined cell. Its bare levels are that slab's, and the work is measured against it.", "In the joined cell, through much of the slab of SiC₂N₄, some distances between neighbours have changed by about 1.1 Å beyond any strain, so it may no longer have the structure that is named.", "Alone, the slab of KDyS₂ has rearranged, moving an atom of K by 2.4 Å, much as in the joined cell. Its bare levels are that slab's, and the work is measured against it."]}, "run_times": ["structure search with the learned potential PET-MAD and D3 (246 atoms): 902 s on 16 vCPUs (Intel Xeon).", "r²SCAN+rVV10 potentials and edges of a bulk crystal in our DFT code, 2 runs (4 to 14 atoms): 5 to 7 s each on 16 vCPUs (AMD EPYC).", "HSE06 band edges of a bulk crystal in our DFT code (14 atoms): 7 s on 16 vCPUs (AMD EPYC).", "HSE06 band edges of a bulk crystal in our DFT code (4 atoms): 57 s on 16 vCPUs (AMD EPYC).", "r²SCAN+rVV10 relaxation of a slab in our DFT code, 2 runs (246 atoms): 555 to 3,340 s each on 60 vCPUs (Intel Xeon).", "r²SCAN+rVV10 single point of a slab in our DFT code (246 atoms): 249 s on 60 vCPUs (Intel Xeon).", "r²SCAN+rVV10 relaxation of a slab in our DFT code, 2 runs (120 to 126 atoms): 211 to 267 s each on 16 vCPUs (AMD EPYC).", "r²SCAN+rVV10 single point of a slab in our DFT code, 2 runs (120 to 126 atoms): 54 to 101 s each on 16 vCPUs (AMD EPYC)."]}